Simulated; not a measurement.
{"film": "amorphous In–Si oxide (In:Si = 5:1)", "defect": "an oxygen vacancy", "series": "Oxygen vacancies in amorphous In–Si oxide (In:Si = 5:1), from site to site", "method": "Plane-wave PAW DFT in our DFT code, at the one k-point (¼, ¼, ¼) and at the film's own fixed lattice. r²SCAN found the structures, with the middle of a smooth cutoff at 330 eV in the searches and then at 540 eV. HSE06, DD-PBE0 and HISS are single points at those structures, at 510 eV. DD-PBE0 has 1/ε∞ = 0.274 of exact exchange, by the film's calculated ε∞, and HISS is a double range-separated hybrid. An even number of electrons was relaxed without spin, and then tested for a lower magnetic state in r²SCAN, but in the hybrids only at saddles with a narrow gap. \"HSE06, relaxed\" is no single point, but has each structure converged again in HSE06. At each charge DFT relaxed starting structures about the site, and for a full shell that stayed there a learned potential proposed more. The lowest form at the site was taken, which needn't be the lowest in the cell. Where hops were searched, it then settled, step by step, into any lower minimum that it reaches with its electrons kept, either over less than 0.2 eV or, if that minimum is no hop away, by a way no higher than its lowest hop. Values are for the settled form unless they say otherwise. A vacancy lies at that O site of the perfect film which is left over when all O are matched to those by the least movement, so it can move while trapped electrons stay on some of the same metals. An ionised one often settles at another site, and its main level then includes that move. Annealing, which wasn't done, would let an ionised one find lower sites and the glass close up further about it, and so raise its levels. Where no other start held two electrons, some moved metals or an O by 1 to 3 Å to make room for them, and how fast such a form arises is unknown. A hop moves an O or H by over 1.5 Å to another site, or changes what an H is bonded to. It keeps any trapped electrons at every minimum and saddle on its way, and in r²SCAN has a barrier back of at least 0.15 eV. Its barrier is r²SCAN's highest saddle over the start, with no zero-point energy or correction for images. Where it has several, those within 0.1 eV of that one were tested too, and some lower ones, as where its prefactor is large. Its rate adds the waiting time over any of them that lengthens the wait by a quarter or more in some method. An untested one may still be the slowest. A rate is along that one way, and counts no time in any minimum but the start. A hop's end may fall further. A single hop may be undone, so these aren't the activation energies of diffusion. Climbing-image nudged elastic bands (NEBs) ran towards the likeliest neighbouring minima. A saddle was sought at each hump, and any that converged was relaxed down both sides, until saddles, or NEBs with no hump, joined the two ends, or a few rounds had run. The lowest hops found are given, with each sort of end in turn. Rates are from harmonic transition-state theory with quantum modes and no thermal expansion, times Skodje and Truhlar's tunnelling factor for a parabolic barrier. A prefactor is one saddle's rate divided by exp(−barrier/kT), so it includes the zero-point energy, which the barrier leaves out. Every method's rate has r²SCAN's prefactor, in which any other mode within 15 cm⁻¹ of zero counts as 15. The modes are the whole cell's, at the lower cutoff. Structures and charges are r²SCAN's. A metal counts as bonded to O and to H within 2.65 and 2.45 Å for In and 2.15 and 1.95 Å for Si. A bond to O is broken or made if it passes that by 0.15 Å on both sides. Coordinates are in Å from the O, the vacant site, the H or the middle of two H.", "film's_making": "The film is modelled by 6 cubic and periodic cells of 155 atoms, with no surface and no hydrogen of their own. They're fully oxidised (In at +3, Si at +4), so no cation dopes them, and they have no carriers. A learned potential cooled each from a melt, at 30 K/ps from 1,900 to 700 K, at no pressure. Its cations began mixed at random, and cells so small can't show whether they would separate. r²SCAN relaxed the cells to zero pressure, though a cube keeps a shear stress, mostly of 1 to 2 GPa, and aged them: it put a vacancy (neutral, and +2) or a proton at each O, or a hydride beside each metal atom, relaxed, undid that and relaxed again, and kept forms that were over 0.04 eV lower with no O–O or metal–metal bond. A wider search can still find lower ones. A sputtered or ALD film isn't made so, and its structure may differ.", "known_errors": "A random sample of defects was repeated, across some tens of amorphous oxides of In or Sn with various other cations. At the same structures, 55 r²SCAN barriers differed in VASP by 0.04 eV (root mean square; 5% of their mean). Against the RPA at the same structures, 227 barriers differed by 14% of their mean in r²SCAN, 8% in HSE06, 7% in DD-PBE0 and 18% in HISS (root mean squares). On average r²SCAN's were 7% lower, and HISS's 7% higher. The following tests are of the same methods in amorphous In–Ga–Zn oxides, and not in this film. At 34 sites r²SCAN's search was repeated with twice the effort and another seed. Of their 50 lowest barriers, 37 stayed within 0.05 eV. The rest moved by a median of 24%, and three several-fold, mostly as the defect began in another form. At the full cutoff and with opposite finite differences, 12 hops' r²SCAN prefactors moved by 0.08 of a decade (root mean square; 20%), but the harmonic approximation itself wasn't tested. Converged again in cells eight times as large, in r²SCAN at the lower cutoff, 61 barriers moved by 0.10 eV (root mean square; 12% of their mean), and most where the defect rearranges the film widely. Nine more had saddles whose filled level lay over r²SCAN's conduction edge or within 0.3 eV of it, and at least four of those ionised. Even with their electrons kept at the defect, the nine fell by 25% on average (17% in HSE06 at those structures), and two by over 75%. ", "lab_check": "Nothing that this method gives for defects in this film has been checked against measurements. Against six measured amorphous oxides with Sn or Mg, HSE06's gaps were on average 31% too narrow, and HISS's and DD-PBE0's 12 and 15% off (root mean squares). What follows is of the same method in oxides of In, Ga and Zn alone. We found no measured barrier or rate that is known to be this defect's, so these values are unchecked. Models of films' anneals and transistors' drift that were built on like calculations have missed their tests against measurements.", "cell": {"atoms": "In50 Si10 O95", "side_Å": 12.71, "film's_density_g/cm³": 6.14}, "site": "cell 2, site 145 (In2Si), an O that was chosen at random, apart from its cell's others", "charges": [{"charge": "+2", "start": {"vacant_O_site_in_the_perfect_film": {"its_metals_(and_how_many_O_each_has)": "Si at 1.62 Å (4 O), In at 2.14 Å (7 O), In at 2.22 Å (5 O)", "Bader_charge_e": -1.53, "electron's_potential_energy_over_the_mean_at_O_eV": 0.17}}, "search": "10 relaxations at neighbouring places, 37 NEBs and 15 saddles", "hops": [{"hop": "the vacancy moves", "saddles_on_the_way": 3, "at_the_highest": "a rearrangement on the way", "film's_change": {"furthest_move": "O by 2.09 Å", "move_over_0.5_Å": "6 O, 1 Si and 6 In", "bonds_broken": "7 In–O", "bonds_made": "4 In–O and 1 Si–O"}, "saddle": {"its_unstable_mode_moves_most": "O", "moving_O's_metals": "In at 2.03 Å (5 O), In at 2.04 Å (5 O)", "atoms_within_3.5_Å_of_the_moving_O_xyz": "O 0.00 0.00 0.00; In -0.45 1.39 1.41; In 0.73 0.21 -1.90; Si -2.35 -0.51 -0.12; O -2.20 0.19 1.32; O -2.02 -0.30 -1.73; O -2.06 -2.13 0.04; O -0.60 1.86 -2.41; O -1.67 2.63 -0.15; O 1.61 -1.64 -2.20; O 2.59 1.28 -1.33; O 0.82 3.14 -0.57; O 2.79 -0.71 1.67; O 0.70 0.90 3.14; Si -0.65 3.03 -1.31; O -0.26 -2.35 2.54", "imaginary_wavenumber_cm⁻¹": 160}, "end": {"metals_about_the_emptied_site": "In3"}, "end_over_the_start_eV": {"r²SCAN": 0.71, "HSE06": 0.61, "DD-PBE0": 0.64, "HISS": 0.73, "HSE06, relaxed": 0.56}, "barrier_eV": {"r²SCAN": 1.48, "HSE06": 1.47, "DD-PBE0": 1.5, "HISS": 1.61, "HSE06, relaxed": 1.45}, "barrier's_range_across_methods": {"eV": 0.16, "percent_of_their_mean": 11}, "zero-point_change_eV": -0.04, "rates": {"100 °C": {"prefactor_THz": 44.0, "log10_of_the_rate_per_second": {"r²SCAN": -6.3, "HSE06": -6.2, "DD-PBE0": -6.6, "HISS": -8.1, "HSE06, relaxed": -5.9}, "range_in_decades": 2.2}, "250 °C": {"prefactor_THz": 40.0, "log10_of_the_rate_per_second": {"r²SCAN": -0.6, "HSE06": -0.5, "DD-PBE0": -0.8, "HISS": -1.9, "HSE06, relaxed": -0.3}, "range_in_decades": 1.6}, "400 °C": {"prefactor_THz": 38.0, "log10_of_the_rate_per_second": {"r²SCAN": 2.5, "HSE06": 2.6, "DD-PBE0": 2.4, "HISS": 1.5, "HSE06, relaxed": 2.8}, "range_in_decades": 1.2}}}, {"hop": "the vacancy moves", "saddles_on_the_way": 1, "at_the_highest": "a rearrangement on the way", "film's_change": {"furthest_move": "O by 2.24 Å", "move_over_0.5_Å": "13 O, 5 In and 1 Si", "bonds_broken": "14 In–O and 1 Si–O", "bonds_made": "9 In–O and 1 Si–O"}, "saddle": {"its_unstable_mode_moves_most": "O", "moving_O's_metals": "In at 2.05 Å (4 O), In at 2.10 Å (6 O), In at 2.46 Å (6 O)", "atoms_within_3.5_Å_of_the_moving_O_xyz": "O 0.00 0.00 0.00; In -1.22 -1.65 0.06; In -1.08 1.51 0.98; Si 2.04 1.14 0.36; In 1.48 -0.48 -1.91; O 2.43 -0.55 0.18; O 0.78 -2.56 0.14; O 0.97 2.32 0.97; O -0.33 0.24 -2.70; O -1.09 2.38 -1.04; Si 1.87 -1.79 1.11; O 2.11 1.44 -1.22; O -2.86 0.34 0.68; O 1.37 -1.13 2.54; Si -1.31 1.49 -2.39; O -1.75 -1.87 2.05; O -0.37 1.30 3.05", "imaginary_wavenumber_cm⁻¹": 116}, "end": {"metals_about_the_emptied_site": "In3"}, "end_over_the_start_eV": {"r²SCAN": 1.22, "HSE06": 1.1, "DD-PBE0": 1.11, "HISS": 1.11, "HSE06, relaxed": 1.1}, "barrier_eV": {"r²SCAN": 2.08, "HSE06": 1.93, "DD-PBE0": 1.93, "HISS": 1.96, "HSE06, relaxed": 1.93}, "barrier's_range_across_methods": {"eV": 0.15, "percent_of_their_mean": 8}, "zero-point_change_eV": 0.03, "rates": {"100 °C": {"prefactor_THz": 0.2, "log10_of_the_rate_per_second": {"r²SCAN": -16.8, "HSE06": -14.7, "DD-PBE0": -14.8, "HISS": -15.2, "HSE06, relaxed": -14.8}, "range_in_decades": 2.1}, "250 °C": {"prefactor_THz": 0.21, "log10_of_the_rate_per_second": {"r²SCAN": -8.7, "HSE06": -7.2, "DD-PBE0": -7.3, "HISS": -7.6, "HSE06, relaxed": -7.3}, "range_in_decades": 1.5}, "400 °C": {"prefactor_THz": 0.22, "log10_of_the_rate_per_second": {"r²SCAN": -4.2, "HSE06": -3.1, "DD-PBE0": -3.1, "HISS": -3.3, "HSE06, relaxed": -3.1}, "range_in_decades": 1.2}}}]}, {"charge": "0", "start": {"vacant_O_site_in_the_perfect_film": {"its_metals_(and_how_many_O_each_has)": "Si at 1.62 Å (4 O), In at 2.14 Å (7 O), In at 2.22 Å (5 O)", "Bader_charge_e": -1.53, "electron's_potential_energy_over_the_mean_at_O_eV": 0.17}, "trapped_electrons": {"of_the_highest_filled_level": "Si with 3 O has 22% (and gains 0.85 e), In with 4 O has 19% (and gains 0.54 e)", "closest_of_those_metals": "Si–In at 2.63 Å, against 3.31 in the perfect film"}}, "search": "11 relaxations at neighbouring places, 13 NEBs and 17 saddles", "ionising": "It can give electrons to the conduction band. In r²SCAN the lowest such way found has its top 0.46 eV over the start. That is only an upper bound, and has no rate, since the band lies well over its true edge at this k-point.", "hops": "None with a converged saddle and its electrons trapped all the way was found within about 3.5 eV, which doesn't show that there is none.", "notes": ["The search went on past any minimum in which its electrons stayed on the same two metals, or in the same lone pair of a Sn, Sb or Ge, and counted that as its own site."]}], "note_on_the_runs": "A run of rough relaxations has up to four, with the time of all and the steps of the longest.", "run_times": ["rough r²SCAN relaxations of a search, in our DFT code, 6 runs (154 atoms): 190 to 1,506 s each on 4 vCPUs (AMD EPYC, Intel Xeon).", "rough r²SCAN bands, with their saddles and descents, in our DFT code, 50 runs (154 atoms): 158 to 3,925 s each on 4 vCPUs (AMD EPYC, Intel Xeon).", "r²SCAN saddle search and single point, in our DFT code, 3 runs (154 atoms): 257 to 858 s each on 8 vCPUs (AMD EPYC).", "single points in HSE06, DD-PBE0, HISS, with the search for lower states, in our DFT code, 4 runs (154 atoms): 702 to 1,262 s each on 16 vCPUs (AMD EPYC, Intel Xeon).", "HSE06 saddle search and single point, in our DFT code, 2 runs (154 atoms): 850 to 1,593 s each on 16 vCPUs (AMD EPYC).", "r²SCAN relaxation and single point, in our DFT code, 2 runs (154 atoms): 211 to 418 s each on 8 vCPUs (AMD EPYC, Intel Xeon).", "HSE06 relaxation and single point, in our DFT code, 2 runs (154 atoms): 415 to 776 s each on 16 vCPUs (AMD EPYC, Intel Xeon).", "the whole cell's rough r²SCAN force constants, by finite differences, in our DFT code, 3 runs (154 atoms): 7,980 to 8,146 s each on 16 vCPUs (Intel Xeon).", "the whole cell's rough r²SCAN force constants, by finite differences, in our DFT code (154 atoms): 145 s on one H100.", "single points in r²SCAN, HSE06, DD-PBE0, HISS, with the search for lower states, in our DFT code, 2 runs (154 atoms): 37 to 53 s each on one H100."]}